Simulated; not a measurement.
{"series": "The 180° wall on (10-10), the zigzag inversion boundary IDB*, in ZnO alloyed with Mg, in arrangement 2", "what_changes": "the share of its Zn that is replaced", "about": "These values are gathered from the members' own records, and the series may have further members that aren't given here. A pair of members is compared in the methods that have both. The methods disagree on it if two put it in opposite orders, each by more than any stated margin, and it's otherwise too close to tell if one is within that margin. Signs are counted likewise. A percentage is null where the mean size is within the margin. Agreement between methods doesn't show that they're right.", "quantities": [{"quantity": "the wall's energy, in mJ/m²", "methods_and_checks": ["Plane-wave PAW DFT at 0 K in the DFT code. The structures are r²SCAN+rVV10's, and the other methods are single points on those, scaled to their own lattices. No directly measured wall energy was found to check these against."], "members": [{"member": "8.3%", "r²SCAN+rVV10": 182.0, "r²SCAN": 165.0, "PBEsol": 160.0, "LDA": 184.0, "HSE06": 144.0}, {"member": "16.7%", "r²SCAN+rVV10": 177.0, "r²SCAN": 161.0, "PBEsol": 157.0, "LDA": 181.0, "HSE06": 141.0}, {"member": "25.0%", "r²SCAN+rVV10": 174.0, "r²SCAN": 159.0, "PBEsol": 155.0, "LDA": 177.0, "HSE06": 140.0}, {"member": "33.3%", "r²SCAN+rVV10": 170.0, "r²SCAN": 156.0, "PBEsol": 151.0, "LDA": 172.0, "HSE06": 137.0}, {"member": "41.7%", "r²SCAN+rVV10": 165.0, "r²SCAN": 152.0, "PBEsol": 148.0, "LDA": 167.0, "HSE06": 134.0}, {"member": "50.0%", "r²SCAN+rVV10": 160.0, "r²SCAN": 147.0, "PBEsol": 144.0, "LDA": 163.0, "HSE06": 131.0}], "agreement": {"margin": 10.0, "all methods": {"on_each_member's_sign": {"agree": 6, "disagree": 0}, "on_each_pair's_order": {"agree": 1, "disagree": 0, "too_close_to_tell": 14}}, "r²SCAN against r²SCAN+rVV10": {"on_each_member's_sign": {"agree": 6, "disagree": 0}, "on_each_pair's_order": {"agree": 4, "disagree": 0, "too_close_to_tell": 11}, "mean_difference": -14.7, "mean_absolute_difference_as_percent_of_the_mean_size": 8.6, "mean_absolute_difference_in_changes_between_members_as_percent_of_their_mean_size": null}, "PBEsol against r²SCAN+rVV10": {"on_each_member's_sign": {"agree": 6, "disagree": 0}, "on_each_pair's_order": {"agree": 4, "disagree": 0, "too_close_to_tell": 11}, "mean_difference": -18.8, "mean_absolute_difference_as_percent_of_the_mean_size": 11.0, "mean_absolute_difference_in_changes_between_members_as_percent_of_their_mean_size": null}, "LDA against r²SCAN+rVV10": {"on_each_member's_sign": {"agree": 6, "disagree": 0}, "on_each_pair's_order": {"agree": 6, "disagree": 0, "too_close_to_tell": 9}, "mean_difference": 2.67, "mean_absolute_difference_as_percent_of_the_mean_size": 1.6, "mean_absolute_difference_in_changes_between_members_as_percent_of_their_mean_size": null}, "HSE06 against r²SCAN+rVV10": {"on_each_member's_sign": {"agree": 6, "disagree": 0}, "on_each_pair's_order": {"agree": 1, "disagree": 0, "too_close_to_tell": 14}, "mean_difference": -33.5, "mean_absolute_difference_as_percent_of_the_mean_size": 19.6, "mean_absolute_difference_in_changes_between_members_as_percent_of_their_mean_size": null}}}, {"quantity": "the mean barrier to one step of the wall, in mJ/m²", "methods_and_checks": ["Plane-wave PAW DFT at 0 K in the DFT code. The structures are r²SCAN+rVV10's, and the other methods are single points on those, scaled to their own lattices. These barriers are for a periodic cell, and none has been checked against a measurement. In AlN eight defects' effects on one changed by 100% of their mean size, on average, in a cell of twice the area. The wall was held flat, so that all the rows of atoms in one plane reverse together. A wall that moves row by row meets lower barriers."], "members": [{"member": "8.3%", "r²SCAN+rVV10": 235.0, "r²SCAN": 230.0, "PBEsol": 229.0, "LDA": 255.0, "HSE06": 228.0}, {"member": "16.7%", "r²SCAN+rVV10": 231.0, "r²SCAN": 226.0, "PBEsol": 220.0, "LDA": 246.0, "HSE06": 226.0}, {"member": "25.0%", "r²SCAN+rVV10": 226.0, "r²SCAN": 222.0, "PBEsol": 216.0, "LDA": 241.0, "HSE06": 221.0}, {"member": "33.3%", "r²SCAN+rVV10": 225.0, "r²SCAN": 222.0, "PBEsol": 212.0, "LDA": 237.0, "HSE06": 222.0}, {"member": "41.7%", "r²SCAN+rVV10": 227.0, "r²SCAN": 223.0, "PBEsol": 215.0, "LDA": 239.0, "HSE06": 222.0}, {"member": "50.0%", "r²SCAN+rVV10": 222.0, "r²SCAN": 219.0, "PBEsol": 211.0, "LDA": 234.0, "HSE06": 216.0}], "agreement": {"margin": 10.0, "all methods": {"on_each_member's_sign": {"agree": 6, "disagree": 0}, "on_each_pair's_order": {"agree": 1, "disagree": 0, "too_close_to_tell": 14}}, "r²SCAN against r²SCAN+rVV10": {"on_each_member's_sign": {"agree": 6, "disagree": 0}, "on_each_pair's_order": {"agree": 1, "disagree": 0, "too_close_to_tell": 14}, "mean_difference": -4.0, "mean_absolute_difference_as_percent_of_the_mean_size": 1.8, "mean_absolute_difference_in_changes_between_members_as_percent_of_their_mean_size": null}, "PBEsol against r²SCAN+rVV10": {"on_each_member's_sign": {"agree": 6, "disagree": 0}, "on_each_pair's_order": {"agree": 1, "disagree": 0, "too_close_to_tell": 14}, "mean_difference": -10.5, "mean_absolute_difference_as_percent_of_the_mean_size": 4.6, "mean_absolute_difference_in_changes_between_members_as_percent_of_their_mean_size": null}, "LDA against r²SCAN+rVV10": {"on_each_member's_sign": {"agree": 6, "disagree": 0}, "on_each_pair's_order": {"agree": 1, "disagree": 0, "too_close_to_tell": 14}, "mean_difference": 14.3, "mean_absolute_difference_as_percent_of_the_mean_size": 6.3, "mean_absolute_difference_in_changes_between_members_as_percent_of_their_mean_size": null}, "HSE06 against r²SCAN+rVV10": {"on_each_member's_sign": {"agree": 6, "disagree": 0}, "on_each_pair's_order": {"agree": 1, "disagree": 0, "too_close_to_tell": 14}, "mean_difference": -5.17, "mean_absolute_difference_as_percent_of_the_mean_size": 2.3, "mean_absolute_difference_in_changes_between_members_as_percent_of_their_mean_size": null}}}]}